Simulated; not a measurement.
{"subject": "Segregation of O to the Σ5 (210)[001] symmetric tilt boundary of Au (fcc)", "series": ["Guests at the Σ5 (210)[001] symmetric tilt boundary of Au (fcc), in which the guest changes", "O at the grain boundaries of Au (fcc), in which the boundary changes", "O at the Σ5 (210)[001] symmetric tilt boundary of fcc metals, in which the host changes"], "method": "Plane-wave PAW r²SCAN, at a cutoff of 540 eV, with no spin–orbit coupling, zero-point energy or entropy. The periodic cell has 116 sites and one guest for every 0.76 nm² of the boundary, 8.2 Å from its images. Its size is fixed, and its second boundary, whose atoms are held, is 13.7 Å away. The learned potential PET-MAD proposed forms at the boundary from 82 starts. r²SCAN relaxed 10 of those forms, mostly the likeliest to be lowest. The perfect crystal, in a cell of 108 sites, was searched likewise. The starts had the guest both on sites and in holes, and an atom that it replaces goes to the perfect crystal. The boundary has more symmetry than the whole cell, so some of the forms that were relaxed may be near copies. Only the lowest of any that match is listed. A guest beside a vacancy wasn't tried, and a large one may lie lower there. Relaxations ran to 0.015 eV/Å, looser than the program's default, on 5 k-points with a Gaussian smearing of 0.25 eV. Each energy is a single point on 26 k-points, at a smearing of 0.15 eV, with a search for lower electronic states, extrapolated to no smearing. In those the program solves a few k-points and interpolates to the rest, which isn't its default, and the search's trials take a coarser mesh. The other cells' meshes are about as dense. The other methods are such single points on r²SCAN's lowest structures, scaled to their own volume of Au: PBEsol (510 eV, lengths × 0.9893) and RPBE (510 eV, lengths × 1.0183). Neighbours are an element's atoms up to 1.25 times as far as its nearest. A segregation energy is a form's energy less that of the guest's lowest form in the perfect crystal, so a negative one means that the boundary binds it. Whether the guest would dissolve or precipitate isn't tested.", "known_errors": "In our tests on 14 cases in metals, twice the area moved the lowest segregation energy by 0.04 eV on average (6% of the mean size, and at most 0.20 eV), and the change in the work of separation by 0.05 eV on average (5% of the mean size, and at most 0.39 eV). Harder searches on other potentials found a form over 0.05 eV lower, in the bulk or at the boundary, in none of 40 random cases, and on the faces in 1 of 40.", "lab_check": "This sort missed its lab check, of segregation energies in metals. Differences between guests' enthalpies in one metal were off by 0.43 eV, or 139% of their measured size. The median of three of our higher-energy boundaries stood for a polycrystal. Ours is the lowest site's energy at 0 K, while a measurement is made hot, and averages over many sites.", "clean_boundary": {"method": "r²SCAN", "crystal": "fcc", "sigma": 5, "disorientation_deg": 36.87, "energy_J_m2": 0.393, "excess_volume_A": 0.35, "work_of_separation_J_m2": 1.65, "roomiest_hole_radius_A": 2.23, "roomiest_hole_radius_in_the_bulk_A": 2.06, "repeat_in_coincidence_cells": 4, "found_by": "A search of 22,169 trials on interatomic potentials, ranked by the learned PET-MAD, varied the grains' slide, the boundary's number of atoms and its repeat, at the crystal's composition. r²SCAN relaxed the lowest candidates, and this is the lowest of those that ended soundly, or the simplest that ties with it. Another form lies within 3% of its energy."}, "in_the_perfect_crystal": [{"form": "interstitial", "r²SCAN": {"nearest_site_of_the_clean_cell_A": 1.78, "guest_to_neighbours_A": {"Au": [2.14, 2.14, 2.14, 2.15]}, "guest_Voronoi_volume_A3": 13.9, "largest_move_of_the_host_A": 0.36, "guest_Bader_charge_e": -0.89}}, {"form": "in place of Au", "r²SCAN": {"site_without_the_guest": {"neighbours": "12 Au at a mean 2.92 Å", "Voronoi_volume_A3": 17.5}, "guest_off_that_site_A": 1.29, "guest_to_neighbours_A": {"Au": [2.16, 2.16, 2.16]}, "guest_Voronoi_volume_A3": 16.7, "largest_move_of_the_host_A": 0.18, "guest_Bader_charge_e": -0.84, "above_the_lowest_eV": 0.03}}], "at_the_boundary": [{"form": "interstitial, 2.3 Å from the plane", "r²SCAN": {"nearest_site_of_the_clean_cell_A": 1.77, "guest_to_neighbours_A": {"Au": [2.15, 2.19, 2.2, 2.23]}, "guest_Voronoi_volume_A3": 14.6, "largest_move_of_the_host_A": 0.39, "guest_Bader_charge_e": -0.87, "segregation_energy_eV": -0.54}}, {"form": "interstitial, 0.5 Å from the plane", "r²SCAN": {"nearest_site_of_the_clean_cell_A": 1.72, "guest_to_neighbours_A": {"Au": [2.14, 2.14, 2.14]}, "guest_Voronoi_volume_A3": 15.0, "largest_move_of_the_host_A": 0.54, "guest_Bader_charge_e": -0.86, "segregation_energy_eV": -0.49}}, {"form": "interstitial, 0.5 Å from the plane", "r²SCAN": {"nearest_site_of_the_clean_cell_A": 1.79, "guest_to_neighbours_A": {"Au": [2.2, 2.24, 2.27, 2.34, 2.56]}, "guest_Voronoi_volume_A3": 14.3, "largest_move_of_the_host_A": 0.41, "guest_Bader_charge_e": -0.87, "segregation_energy_eV": -0.49}}], "lowest_form": {"segregation_energy_eV": {"r²SCAN": -0.54, "PBEsol": -0.71, "RPBE": -0.5}, "agreement": "The methods agree on the sign. In r²SCAN, PBEsol and RPBE the boundary binds the guest. They span 0.21 eV, or 30% of the largest."}, "cohesion": {"method": "The cell is parted at the weakest cut that was found for the clean boundary (others may be as weak) by 13 Å of vacuum, with a dipole correction, and relaxed. The change in the work of separation is the guest's energy on the faces less that in its lowest form at the boundary (Rice and Wang's measure), so a positive one strengthens it and a negative one embrittles it. This is ideal brittle parting, with no plasticity, and it matters only as far as the guest gathers there. r²SCAN relaxed 6 of the potential's forms on the faces.", "lab_check": "This sort passed its lab check, of the sign of a guest's effect on cohesion in metals. Most of those measurements are loose, and the size of the change is unchecked.", "with_the_guest_in_its_lowest_form_on_or_just_under_either_face": {"form": "added, 0.5 Å beyond the outermost plane of a face", "r²SCAN": {"guest_to_neighbours_A": {"Au": [2.11, 2.12, 2.12]}, "largest_move_of_the_host_A": 0.36, "guest_Bader_charge_e": -0.82, "change_in_work_function_eV": 0.39, "segregation_energy_eV": -1.34}, "change_in_work_of_separation_eV_per_guest": {"r²SCAN": -0.79, "PBEsol": -1.02, "RPBE": -0.83}, "at_this_coverage": {"r²SCAN": {"J_m2": -0.17, "percent_of_the_clean_work": -10.1}}, "agreement": "The methods agree on the sign. In r²SCAN, PBEsol and RPBE it lowers the work of separation of the boundary. They span 0.23 eV, or 23% of the largest."}, "with_the_guest_left_where_that_cut_finds_it": {"form": "added, 1.2 Å beyond the outermost plane of a face", "r²SCAN": {"guest_to_neighbours_A": {"Au": [2.08, 2.09, 2.14]}, "largest_move_of_the_host_A": 0.38, "guest_Bader_charge_e": -0.82, "change_in_work_function_eV": 0.43, "segregation_energy_eV": -1.28}, "change_in_work_of_separation_eV_per_guest": {"r²SCAN": -0.74, "PBEsol": -1.01, "RPBE": -0.81}, "at_this_coverage": {"r²SCAN": {"J_m2": -0.16, "percent_of_the_clean_work": -9.4}}, "agreement": "The methods agree on the sign. In r²SCAN, PBEsol and RPBE it lowers the work of this parting, which isn't the easiest. They span 0.27 eV, or 27% of the largest."}}, "structure": {"about": "The lowest form at the boundary, relaxed in r²SCAN, in Å, from the guest outwards. The boundary is normal to z.", "cell": [[8.249, 0.0, 0.0], [0.0, 9.223, 0.0], [0.0, 0.0, 27.448]], "atoms": "O 0.00 0.00 0.00; Au -1.28 1.73 0.06; Au 1.07 0.09 1.91; Au -1.35 -1.53 -0.81; Au 1.01 0.53 -1.92; Au -0.48 -2.32 1.93; Au 2.88 1.47 0.06; Au 2.91 -1.29 -0.85; Au 0.88 -3.27 -0.22; Au 0.89 3.23 -0.97; Au -3.35 -0.31 0.99; Au -0.63 2.35 2.78; Au -3.22 0.51 -1.76; Au 0.91 -2.22 -2.83; Au -1.15 -0.43 -3.59; Au -1.16 2.34 -2.77; Au -1.22 -0.30 3.64; Au 2.51 -2.36 1.80; Au 2.45 2.36 2.83; Au -3.29 2.37 1.79; Au -3.40 -3.13 0.13; Au -1.27 4.41 1.02; Au -1.20 -4.14 -1.88; Au 3.01 2.37 -2.75; Au 3.02 -0.43 -3.68; Au -3.28 3.38 -0.91; Au -3.12 -2.31 2.83; Au -3.22 -2.26 -2.77; Au 3.12 -0.34 3.67; Au 0.93 1.43 -4.58; Au 0.92 1.28 4.78; Au 2.86 4.23 0.89; Au 2.98 -4.08 -1.92; Au 0.94 -4.52 3.04; Au -1.03 -3.16 4.58; Au 0.90 4.22 -3.73; Au 0.98 -1.41 5.47; Au -1.15 -3.16 -4.64; Au -3.20 1.41 -4.56; Au -3.17 1.55 4.54; Au 0.91 -1.32 -5.56; Au 2.97 -3.19 4.50; Au 2.99 -3.16 -4.65; Au -1.05 3.30 5.44; Au -3.11 4.28 3.71; Au -3.20 4.20 -3.72; Au -1.14 0.49 -6.36; Au -3.17 -1.30 5.50; Au -1.14 3.28 -5.54; Au -3.20 -1.33 -5.55; Au -1.17 0.53 6.47; Au 2.99 3.31 5.43; Au 2.98 3.29 -5.51; Au 2.99 0.49 -6.43; Au 3.06 0.54 6.46; Au 0.98 -4.13 6.32; Au 0.92 -4.07 -6.48; Au 0.98 2.36 -7.30; Au -1.10 -2.24 7.33; Au 0.96 2.39 7.37; Au -1.14 -2.18 -7.46; Au 3.02 -2.24 7.30; Au -3.16 -4.07 6.40; Au -3.18 -4.07 -6.48; Au 2.99 -2.26 -7.41; Au 0.95 -0.38 8.25; Au -3.25 2.36 -7.30; Au -3.17 2.40 7.35; Au 0.90 -0.40 -8.34; Au -3.17 -0.39 8.28; Au -3.17 -0.40 -8.34; Au -1.14 1.59 -8.94; Au -1.10 4.21 8.21; Au -1.12 1.46 9.21; Au -1.13 4.31 -8.33; Au 0.96 -3.17 9.12; Au 3.01 4.22 8.22; Au 2.99 4.20 -8.27; Au 3.01 1.47 9.20; Au 2.99 1.38 -9.24; Au 0.84 -3.12 -9.27; Au -3.18 -3.17 9.14; Au -1.11 -1.31 10.09; Au -3.11 -3.13 -9.27; Au 3.00 -1.30 10.05; Au 2.99 -1.34 -10.11; Au 0.98 3.22 -10.10; Au 0.95 3.30 10.11; Au 0.39 0.56 -10.95; Au -1.14 -1.83 -10.84; Au -3.25 3.22 -10.09; Au 0.93 0.55 11.03; Au -3.18 3.30 10.12; Au -2.66 0.57 -10.95; Au -3.18 0.55 11.03; Au -1.12 -4.11 10.93; Au 2.99 -3.99 -10.89; Au 3.01 -4.11 10.99; Au 0.99 -2.24 11.87; Au -1.12 2.44 12.01; Au 2.99 0.62 -12.00; Au -1.14 2.78 -12.05; Au -3.24 -2.23 11.86; Au 3.00 2.37 11.96; Au 0.39 -4.05 -11.94; Au -2.66 -4.05 -11.94; Au 0.98 -1.39 -12.79; Au -1.13 -0.30 12.87; Au 3.00 -0.40 12.83; Au -3.25 -1.39 -12.80; Au 2.99 3.27 -12.78; Au 0.91 4.21 12.89; Au 0.84 1.49 -13.62; Au -1.13 -3.01 13.50; Au -3.16 4.21 12.90; Au -3.11 1.49 -13.63; Au 3.00 -3.23 -13.65"}, "run_times": ["relaxations with the learned potential PET-MAD, which propose the guest's sites, 4 runs (108 to 116 atoms): 113 to 469 s each on 16 vCPUs (AMD EPYC, Intel Xeon).", "r²SCAN relaxation, 4 runs (108 to 109 atoms): 201 to 401 s each on 8 vCPUs (Intel Xeon).", "r²SCAN single point, with a search for lower electronic states, in the DFT code, 4 runs (108 to 116 atoms): 205 to 904 s each on 16 vCPUs (AMD EPYC, Intel Xeon).", "PBEsol stresses of the perfect crystal, for its lattice, in the DFT code (1 atoms): 5 s on 16 vCPUs (AMD EPYC).", "PBEsol single point, with a search for lower electronic states, in the DFT code, 7 runs (108 to 117 atoms): 25 to 36 s each on one H100.", "RPBE stresses of the perfect crystal, for its lattice, in the DFT code (1 atoms): 8 s on 16 vCPUs (AMD EPYC).", "RPBE single point, with a search for lower electronic states, in the DFT code, 7 runs (108 to 117 atoms): 14 to 46 s each on one H100.", "r²SCAN relaxation, 11 runs (116 to 117 atoms): 173 to 756 s each on 16 vCPUs (AMD EPYC, Intel Xeon, Intel Xeon 6975P-C).", "r²SCAN relaxation, 18 runs (115 to 117 atoms): 12 to 41 s each on one H100.", "r²SCAN single point, with a search for lower electronic states, in the DFT code, 9 runs (116 to 117 atoms): 42 to 71 s each on one H100."]}